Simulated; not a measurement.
{"material": "Fm-3m BaTe(100) on Fm-3m CaO(100)", "family": "junctions of semiconductors and insulators", "design": {"substrate": "CaO", "film": "BaTe", "fit": 1}, "method": "One abrupt interface between two stoichiometric slabs in vacuum, at 0 K, with the film strained to the substrate. Indices are on the axes of each space group's standard setting. Each crystal was relaxed beforehand in r²SCAN+rVV10 in VASP. The learned potential PET-MAD ranked its faces and endings, and with D3 chose the arrangement, and but for magnetic metals and some other magnets set the film's thinning and inner displacements and each slab's far face, which DFT holds as they are. r²SCAN+rVV10 in our DFT code (PAW, 480 eV, dipole correction) relaxed up to 6 Å on each side of the interface, and the same atoms of each slab alone, for up to three pairs of endings. The values are those of the pair with the highest work of separation less the cost of its two cuts, which is the potential's less what the bare slabs gain in DFT. Band edges are those of the unstrained bulk crystals in HSE06, plus any spin–orbit shift from r²SCAN in VASP, lined up by the atoms' potentials in each slab's middle, and followed to the interface along any field there.", "check_against_measurements": {"summary": "The valence offsets were compared with published measurements on 103 pairs, whatever face was measured, and the conduction offsets on 40, many of them derived from measured gaps. They were 0.91 and 0.93 eV off (root mean square). Half of the valence offsets were within 0.38 eV, but 19 missed by over 1 eV, and the worst by 3.9 eV. Sorted afterwards, those with a face that is said to be made neutral by a partly filled plane, or with a warning of a field, did no better than predicting no change, and those with a gap of over 6 eV were about 1.2 eV off. The work and the dipole are unchecked. About a fifth of the library was added after this comparison: most of its magnets, ordered alloys and semimetals, every crystal of over 24 atoms, and those with Pr, Nd or a noble gas.", "properties": {"valence offset": {"bar": "missed, with a mean error in a change of 0.92 eV, against a bar of 0.35 and 1.76 for predicting no change", "least_change_taken_as_resolved": "0.95 eV"}, "conduction offset": {"bar": "missed, with a mean error in a change of 0.70 eV, against a bar of 0.35 and 1.42 for predicting no change", "least_change_taken_as_resolved": "0.95 eV"}}}, "known_limit": "Our DFT code often warns that a k-mesh, which is shifted off Γ, lacks the crystal's symmetry. For 107 bulk crystals with that warning, the HSE06 gaps were within 0.1 eV of VASP's. Its effect on the slabs is untested.", "warnings": ["Nothing tests how far the two crystals would react in time, or whether this interface could be grown. Other faces, endings or oxygen contents can give very different values."], "substrate": {"formula": "CaO", "space_group": "Fm-3m", "lattice_lengths_A": [4.793, 4.793, 4.793], "face": "(100)", "cells_in_the_ending": 1, "outer_planes_before_relaxing": "CaO, CaO at 2.4 Å", "on_the_relaxed_bare_face": "each element's outermost atom lies at a depth of 0.0 Å for Ca and 0.0 Å for O", "hse06_gap_eV": 5.31, "r2scan_rvv10_gap_without_spin_orbit_coupling_eV": 4.16, "spin_orbit_coupling_included": false, "bare_ionisation_energy_eV": 5.2, "bare_electron_affinity_eV": -0.12}, "film": {"formula": "BaTe", "space_group": "Fm-3m", "lattice_lengths_A": [7.02, 7.02, 7.02], "face": "(100)", "cells_in_the_ending": 1, "outer_planes_before_relaxing": "BaTe, BaTe at 3.5 Å", "on_the_relaxed_bare_face": "each element's outermost atom lies at a depth of 0.0 Å for Te and 0.1 Å for Ba", "note": "The lattice lengths are the unstrained crystal's, and the bare levels the strained film's.", "hse06_gap_eV": 2.04, "r2scan_rvv10_gap_without_spin_orbit_coupling_eV": 1.92, "spin_orbit_coupling_included": true, "bare_ionisation_energy_eV": 4.43, "bare_electron_affinity_eV": 2.38}, "fit": "1 cell of BaTe(100) on 2 of CaO(100), with [01-1] along [001], in 23.0 Å² and 44 atoms; the film is strained by −3.5% and −3.5% in the plane and +0.8% along its normal", "values": {"valence_offset_eV": 1.65, "conduction_offset_eV": -1.62, "work_of_separation_J_per_m2": 0.49, "shortest_distance_across_A": 2.94, "interface_dipole_eV": 0.87, "alignment": "straddling (type I), with the lower conduction edge in BaTe and the higher valence edge in BaTe"}, "standard_errors": {}, "definitions": {"valence_offset_eV": "The film's valence edge less the substrate's.", "conduction_offset_eV": "The film's conduction edge less the substrate's.", "work_of_separation_J_per_m2": "The energy to part the interface into two relaxed slabs, with the film still strained.", "shortest_distance_across_A": "The shortest distance between an atom of the substrate and one of the film.", "interface_dipole_eV": "How far joining raises the film's levels against the substrate's, from where a common vacuum level puts them."}, "search": ["the learned potential PET-MAD, with D3's dispersion, relaxed 32 placings, and has a work of separation of 0.53 J/m² for this one", "CaO ends, before relaxing and in one cell of its face, in CaO, CaO at 2.4 Å", "BaTe ends, before relaxing and in one cell of its face, in BaTe, BaTe at 3.5 Å"], "other_endings": [], "bonding": "shortest distance across 2.94 Å (Ba–O, the film's atom first); contacts within 1.17 times their covalent radii and 0.7 Å of both atoms' shortest: Ba–O 4.4 per nm² at 2.94 Å", "structure": {"cell_A": [[3.389, 3.389, 0.0], [-3.389, 3.389, 0.0], [0.0, 0.0, 51.2]], "symbols": "Ca O Ca O Ca O Ca O Ca O Ca O Ca O Ca O Ca O Ca O Ca O Ca O Ca O Ca O Ca O Ca O Ba Te Ba Te Ba Te Ba Te Ba Te Ba Te", "substrate_atoms": 32, "positions_from_the_learned_potential_A": [[-1.69, 5.08, 6.85], [-0.0, 6.78, 6.88], [0.0, 6.78, 9.22], [1.69, 1.69, 9.23], [1.69, 1.69, 11.61], [0.0, 0.0, 11.61], [0.0, 0.0, 14.01], [1.69, 1.69, 14.01], [1.69, 1.69, 16.4], [0.0, 0.0, 16.4], [-0.0, 0.0, 18.8], [1.69, 1.69, 18.8], [1.7, 1.7, 21.2], [0.0, 0.0, 21.2], [0.0, 0.0, 23.6], [1.7, 1.7, 23.8], [1.7, 5.08, 6.85], [-0.0, 3.39, 6.88], [0.0, 3.39, 9.22], [1.69, 5.08, 9.23], [1.69, 5.08, 11.61], [0.0, 3.39, 11.61], [0.0, 3.39, 14.01], [1.69, 5.08, 14.01], [1.69, 5.08, 16.4], [0.0, 3.39, 16.4], [-0.0, 3.39, 18.8], [1.69, 5.08, 18.8], [-1.69, 1.7, 21.16], [0.0, 3.39, 21.2], [-0.0, 3.39, 23.6], [-1.69, 1.7, 23.37], [-1.69, 1.71, 44.26], [1.71, 1.71, 44.35], [1.7, 1.71, 40.83], [-1.68, 1.71, 40.81], [-1.69, 1.71, 37.29], [1.7, 1.71, 37.29], [1.7, 1.71, 33.75], [-1.69, 1.71, 33.75], [-1.69, 1.71, 30.23], [1.71, 1.71, 30.22], [-1.68, 5.09, 26.74], [-1.68, 1.7, 26.62]], "relaxed_positions_A": [[-1.69, 5.08, 6.85], [-0.0, 6.78, 6.88], [0.0, 6.78, 9.22], [1.69, 1.69, 9.23], [1.69, 1.69, 11.61], [0.0, 0.0, 11.61], [0.0, 0.0, 14.01], [1.69, 1.69, 14.01], [1.69, 1.69, 16.4], [0.0, 0.0, 16.4], [0.0, 0.0, 18.8], [1.69, 1.69, 18.8], [1.7, 1.7, 21.2], [0.0, 0.0, 21.2], [0.0, 0.0, 23.59], [1.7, 1.7, 23.8], [1.7, 5.08, 6.85], [-0.0, 3.39, 6.88], [0.0, 3.39, 9.22], [1.69, 5.08, 9.23], [1.69, 5.08, 11.61], [0.0, 3.39, 11.61], [0.0, 3.39, 14.01], [1.69, 5.08, 14.01], [1.69, 5.08, 16.4], [0.0, 3.39, 16.4], [0.0, 3.39, 18.8], [1.69, 5.08, 18.8], [-1.69, 1.7, 21.16], [0.0, 3.39, 21.2], [0.0, 3.39, 23.59], [-1.69, 1.7, 23.37], [-1.68, 1.71, 44.31], [1.71, 1.71, 44.4], [1.7, 1.71, 40.88], [-1.68, 1.71, 40.86], [-1.69, 1.7, 37.34], [1.7, 1.7, 37.34], [1.7, 1.7, 33.8], [-1.69, 1.7, 33.8], [-1.69, 1.7, 30.26], [1.7, 1.7, 30.26], [-1.69, 5.09, 26.73], [-1.69, 1.7, 26.68]], "largest_force_eV_per_A": 0.007}, "notes_on_the_results": {"warnings": ["In the slab of BaTe, the elements' potentials have shifted from the bulk's by amounts that differ by 0.26 eV, and their mean places its edges."]}, "run_times": ["structure search with the learned potential PET-MAD and D3 (44 atoms): 57 s on 16 vCPUs (AMD EPYC).", "r²SCAN+rVV10 potentials and edges of a bulk crystal in our DFT code, 2 runs (2 atoms): 4 to 9 s each on 16 vCPUs (AMD EPYC).", "HSE06 band edges of a bulk crystal in our DFT code, 2 runs (2 atoms): 9 s each on 16 vCPUs (AMD EPYC).", "r²SCAN+rVV10 relaxation of a slab in our DFT code, 3 runs (12 to 44 atoms): 22 to 145 s each on 16 vCPUs (AMD EPYC).", "r²SCAN+rVV10 single point of a slab in our DFT code, 3 runs (12 to 44 atoms): 14 to 181 s each on 16 vCPUs (AMD EPYC, Intel Xeon)."]}